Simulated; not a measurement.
{"series": "O replaced by 2 X (1.7 per nm², or 3 for each (1×1) cell of the unreconstructed face), on bare bixbyite In₂O₃(111)", "what_changes": "the halogen X", "about": "These values are gathered from the members' own records, and the series may have further members that aren't given here. A pair of members is compared in the methods that have both. The methods disagree on it if two put it in opposite orders, each by more than any stated margin, and it's otherwise too close to tell if one is within that margin. Signs are counted likewise. A percentage is null where the mean size is within the margin. Agreement between methods doesn't show that they're right.", "quantities": [{"quantity": "the mean energy of O(surface) + 2 HX(g) → 2 X(surface) + H₂O(g), in eV", "methods_and_checks": ["r²SCAN+rVV10, on the lowest structures that a search on learned potentials and DFT's relaxations found. A mean or a change counts from the starting surface. RPBE, rev-vdW-DF2 and HSE06 are single points on the r²SCAN+rVV10 structures and lattice, and of those only rev-vdW-DF2 has dispersion. The cell keeps the untreated lattice, so a modified layer can be strained. Energies have no zero-point, thermal or spin–orbit terms, and none is a barrier. These values haven't been checked against measurements."], "members": [{"member": "F", "note": "The added atoms lie on the surface, and break none of its back bonds.", "r²SCAN+rVV10": -2.26, "RPBE": -1.7, "rev-vdW-DF2": -1.92, "HSE06": -1.97}, {"member": "Cl", "note": "The added atoms lie on the surface, and break none of its back bonds.", "r²SCAN+rVV10": -3.1, "RPBE": -2.11, "rev-vdW-DF2": -2.71, "HSE06": -2.78}, {"member": "Br", "note": "The added atoms lie on the surface, and break none of its back bonds.", "r²SCAN+rVV10": -3.4, "RPBE": -2.29, "rev-vdW-DF2": -2.99, "HSE06": -3.04}], "agreement": {"margin": 0.03, "all methods": {"on_each_member's_sign": {"agree": 3, "disagree": 0}, "on_each_pair's_order": {"agree": 3, "disagree": 0}}, "RPBE against r²SCAN+rVV10": {"on_each_member's_sign": {"agree": 3, "disagree": 0}, "on_each_pair's_order": {"agree": 3, "disagree": 0}, "mean_difference": 0.887, "mean_absolute_difference_as_percent_of_the_mean_size": 30.4, "mean_absolute_difference_in_changes_between_members_as_percent_of_their_mean_size": 48.2}, "rev-vdW-DF2 against r²SCAN+rVV10": {"on_each_member's_sign": {"agree": 3, "disagree": 0}, "on_each_pair's_order": {"agree": 3, "disagree": 0}, "mean_difference": 0.38, "mean_absolute_difference_as_percent_of_the_mean_size": 13.0, "mean_absolute_difference_in_changes_between_members_as_percent_of_their_mean_size": 6.1}, "HSE06 against r²SCAN+rVV10": {"on_each_member's_sign": {"agree": 3, "disagree": 0}, "on_each_pair's_order": {"agree": 3, "disagree": 0}, "mean_difference": 0.323, "mean_absolute_difference_as_percent_of_the_mean_size": 11.1, "mean_absolute_difference_in_changes_between_members_as_percent_of_their_mean_size": 6.1}}}, {"quantity": "the rise of the vacuum level over the slab's inside, in eV", "methods_and_checks": ["r²SCAN+rVV10, on the lowest structures that a search on learned potentials and DFT's relaxations found. A mean or a change counts from the starting surface. RPBE, rev-vdW-DF2 and HSE06 are single points on the r²SCAN+rVV10 structures and lattice, and of those only rev-vdW-DF2 has dispersion. The cell keeps the untreated lattice, so a modified layer can be strained. Energies have no zero-point, thermal or spin–orbit terms, and none is a barrier. These values haven't been checked against measurements."], "members": [{"member": "F", "r²SCAN+rVV10": 0.42, "RPBE": 0.44, "rev-vdW-DF2": 0.43, "HSE06": 0.46}, {"member": "Cl", "r²SCAN+rVV10": 0.62, "RPBE": 0.64, "rev-vdW-DF2": 0.56, "HSE06": 0.68}, {"member": "Br", "r²SCAN+rVV10": 0.5, "RPBE": 0.51, "rev-vdW-DF2": 0.41, "HSE06": 0.56}], "agreement": {"margin": 0.03, "all methods": {"on_each_member's_sign": {"agree": 3, "disagree": 0}, "on_each_pair's_order": {"agree": 2, "disagree": 0, "too_close_to_tell": 1}}, "RPBE against r²SCAN+rVV10": {"on_each_member's_sign": {"agree": 3, "disagree": 0}, "on_each_pair's_order": {"agree": 3, "disagree": 0}, "mean_difference": 0.0167, "mean_absolute_difference_as_percent_of_the_mean_size": 3.2, "mean_absolute_difference_in_changes_between_members_as_percent_of_their_mean_size": 5.0}, "rev-vdW-DF2 against r²SCAN+rVV10": {"on_each_member's_sign": {"agree": 3, "disagree": 0}, "on_each_pair's_order": {"agree": 2, "disagree": 0, "too_close_to_tell": 1}, "mean_difference": -0.0467, "mean_absolute_difference_as_percent_of_the_mean_size": 10.4, "mean_absolute_difference_in_changes_between_members_as_percent_of_their_mean_size": 50.0}, "HSE06 against r²SCAN+rVV10": {"on_each_member's_sign": {"agree": 3, "disagree": 0}, "on_each_pair's_order": {"agree": 3, "disagree": 0}, "mean_difference": 0.0533, "mean_absolute_difference_as_percent_of_the_mean_size": 10.4, "mean_absolute_difference_in_changes_between_members_as_percent_of_their_mean_size": 10.0}}}, {"quantity": "the energy to take off InX₃(g), in eV", "methods_and_checks": ["r²SCAN+rVV10. Each value is one local removal from the lowest structure that a search found, with ligands from within 5 Å. What stays behind was only relaxed, so a value is an upper bound, and can jump by several eV between members with the atom that was within reach and how well its hole heals. All the methods share those structures, so their agreement doesn't make such a jump a trend in etching. None has been checked against a measurement. RPBE, rev-vdW-DF2 and HSE06 are single points on the r²SCAN+rVV10 structures and lattice, and of those only rev-vdW-DF2 has dispersion. The cell keeps the untreated lattice, so a modified layer can be strained. Energies have no zero-point, thermal or spin–orbit terms, and none is a barrier."], "members": [{"member": "F", "note": "Bonds cut: 3 In–O and 6 In–F. It had 3 of its 3 ligands already.", "r²SCAN+rVV10": 7.54, "RPBE": 4.88, "rev-vdW-DF2": 6.41, "HSE06": 6.2}, {"member": "Cl", "note": "Bonds cut: 3 In–O and 6 In–Cl. It had 3 of its 3 ligands already.", "r²SCAN+rVV10": 6.32, "RPBE": 3.1, "rev-vdW-DF2": 5.25, "HSE06": 4.73}, {"member": "Br", "note": "Bonds cut: 3 In–O and 6 In–Br. It had 3 of its 3 ligands already.", "r²SCAN+rVV10": 5.77, "RPBE": 2.38, "rev-vdW-DF2": 4.69, "HSE06": 4.11}], "agreement": {"margin": 0.03, "all methods": {"on_each_member's_sign": {"agree": 3, "disagree": 0}, "on_each_pair's_order": {"agree": 3, "disagree": 0}}, "RPBE against r²SCAN+rVV10": {"on_each_member's_sign": {"agree": 3, "disagree": 0}, "on_each_pair's_order": {"agree": 3, "disagree": 0}, "mean_difference": -3.09, "mean_absolute_difference_as_percent_of_the_mean_size": 47.2, "mean_absolute_difference_in_changes_between_members_as_percent_of_their_mean_size": 41.2}, "rev-vdW-DF2 against r²SCAN+rVV10": {"on_each_member's_sign": {"agree": 3, "disagree": 0}, "on_each_pair's_order": {"agree": 3, "disagree": 0}, "mean_difference": -1.09, "mean_absolute_difference_as_percent_of_the_mean_size": 16.7, "mean_absolute_difference_in_changes_between_members_as_percent_of_their_mean_size": 3.4}, "HSE06 against r²SCAN+rVV10": {"on_each_member's_sign": {"agree": 3, "disagree": 0}, "on_each_pair's_order": {"agree": 3, "disagree": 0}, "mean_difference": -1.53, "mean_absolute_difference_as_percent_of_the_mean_size": 23.4, "mean_absolute_difference_in_changes_between_members_as_percent_of_their_mean_size": 18.1}}}]}